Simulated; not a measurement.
{"formula": "RbPb2Cl5", "space_group": "P2_1/c", "property": "the gap and the moments in a hybrid functional", "method": {"name": "a hybrid functional, starting from the crystal as relaxed in r²SCAN+rVV10", "program": "dft", "settings": {"hybrid": "r2SCAN0"}, "run_in": "r²SCAN0", "as_run": ["The DFT code calculated the crystal as relaxed in r²SCAN+rVV10, with no atom moved, in r²SCAN0, which has 25% exact exchange at every range, with the rest of exchange and correlation from r²SCAN."], "in_general": "Bands and any moments are made self-consistent in the hybrid from the ground state's magnetic order, with atoms held and without spin–orbit coupling. The less a crystal screens, the more exact exchange it needs. In our tests against 125 nonmagnetic solids' measured gaps, HSE06 was mostly nearer where PBE0 gave under 5 eV, which averaged 0.5 too wide. PBE0 was nearer above. Beyond 6.5 eV both fell short. The DFT code gives the levels and the moments, and our own scripts find the band edges among them.", "caveats": ["Spin–orbit coupling, which is left out, may narrow this gap. In our tests on 186 insulators with lead, pooled over methods from PBE and r²SCAN to hybrids and G₀W₀, it took 0.3 eV off the gap in the median, and up to 1.4."]}, "notes": ["The DFT code calculated the crystal as relaxed in r²SCAN+rVV10, with no atom moved, in r²SCAN0, which has 25% exact exchange at every range, with the rest of exchange and correlation from r²SCAN."], "structure": {"cell": {"a": 8.969, "b": 7.933, "c": 12.452, "beta": 90.12}, "sites": [["Rb", "4e", 0.0097, 0.0602, 0.3322], ["Pb", "4e", 0.2485, 0.566, 0.4935], ["Pb", "4e", 0.4941, -0.0138, 0.6748], ["Cl", "4e", 0.0414, 0.1808, 0.0753], ["Cl", "4e", 0.2768, 0.152, 0.8102], ["Cl", "4e", 0.2712, 0.6859, 0.7212], ["Cl", "4e", 0.2825, 0.5418, 0.9985], ["Cl", "4e", 0.4569, 0.1676, 0.0966]], "relaxed_in": "r²SCAN+rVV10", "starting_structure": "a guess, made by putting other elements into another crystal's structure, and relaxing or resizing it with learned potentials"}, "values": {"band_gap_by_r²SCAN0_in_eV": 5.58}, "notes_on_the_results": {"notes": ["Band gap (r²SCAN0): 5.58 eV, indirect, from Γ to a point near k = (0.05, 0.42, 0.36). The least direct gap is 5.72 eV, at a point near k = (0.05, 0.24, 0.14). Spin–orbit coupling, which is left out, may narrow this gap. In our tests on 186 insulators with lead, pooled over methods from PBE and r²SCAN to hybrids and G₀W₀, it took 0.3 eV off the gap in the median, and up to 1.4. r²SCAN+rVV10's own gap is 4.02 eV, and its least direct gap is 4.16 eV. Here k is in the reciprocal axes of the conventional cell."]}, "run_times": {"this_calculation": ["r²SCAN0 single point with band energies (32 atoms, 8 k-points, bands at 6 k-points): 40 s on 32 vCPUs (AMD EPYC)."]}}